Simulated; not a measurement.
{"material": "Ibam V₆Si₅(011) on P31c Si₃N₄(10-10)", "family": "metals on semiconductors and insulators", "design": {"substrate": "Si3N4 P31c", "film": "V6Si5", "fit": 1}, "method": "One abrupt interface between two stoichiometric slabs in vacuum, at 0 K, with the film strained to the substrate. Indices are on the axes of each space group's standard setting. Each crystal was relaxed beforehand in r²SCAN+rVV10 in VASP. The learned potential PET-MAD ranked its faces and endings, and with D3 chose the arrangement, and but for magnetic metals and some other magnets set the film's thinning and inner displacements and each slab's far face, which DFT holds as they are. r²SCAN+rVV10 in our DFT code (PAW, 480 eV, dipole correction) relaxed up to 6 Å on each side of the interface, and the same atoms of each slab alone, for up to three pairs of endings. The values are those of the pair with the highest work of separation less the cost of its two cuts, which is the potential's less what the bare slabs gain in DFT. Band edges are those of the unstrained bulk crystals in HSE06, plus any spin–orbit shift from r²SCAN in VASP, lined up by the atoms' potentials in each slab's middle, and followed to the interface along any field there.", "check_against_measurements": {"summary": "The barriers were compared with published measurements on 249 pairs, whatever face was measured and with a pair's two barriers related by its measured gap, and were 0.45 eV off for electrons and 0.53 for holes (root mean square), with the largest misses on wide gaps. Their differences between two substrates under one metal beat predicting none, though for electrons only narrowly without the gaps of over 5 eV, but those between two metals on one substrate didn't: they were 0.44 eV off against 0.38, though 70% of those measured at 0.2 eV or more had the right sign. The works were compared with those of 62 pairs, mostly from liquid drops on ceramics or glass and then raised by 28% (the median by which the solid metals' calculated surface energies exceed their liquids' measured surface tensions), and were 0.76 J/m² too high on average, most of all on nitrides, SiC and diamond, and their differences were worse than predicting none (1.04 against 0.54 J/m²). The dipole is unchecked. Where two metals' barriers were calculated to differ by 0.65 eV or more, the measured difference was typically a third of that, so a ranking of metals is the calculation's, and may not hold in real contacts. The 25 electron barriers that were calculated at 0.6 eV or less, with 1.5 eV or more for holes, were 0.5 eV too low on average. About a fifth of the library was added after this comparison: most of its magnets, ordered alloys and semimetals, every crystal of over 24 atoms, and those with Pr, Nd or a noble gas. Eleven electron barriers with those metals, seven of them Cr's, were then 0.77 eV off, or 0.43 without Cr on BN, which was 2.2 eV too low. Three more were stopped unfinished.", "properties": {"electron barrier": {"bar": "missed, with an error in a change of substrate of 0.63 eV, against a bar of 0.40 and 1.31 for predicting no change", "least_change_taken_as_resolved": "0.65 eV"}, "hole barrier": {"bar": "missed, with an error in a change of substrate of 0.80 eV, against a bar of 0.40 and 1.71 for predicting no change", "least_change_taken_as_resolved": "0.8 eV"}}, "failed": {"a barrier's change between two metals on one substrate": "an error of 0.44 eV, against a bar of 0.40 and 0.38 for predicting no change", "work of separation": "an error in a change of 1.04 J/m², against a bar of 0.45 and 0.54 for predicting no change"}}, "known_limit": "Against measurements of liquid metals on crystals with a gap, this method's works of separation did worse than predicting no change. They are those of ideal, clean faces, and can be many times the measured ones, above all on diamond, SiC and nitrides.", "warnings": ["Only those faces of Si₃N₄ that have small cells were tried, so it may have one of lower energy.", "Nothing tests how far the two crystals would react in time, or whether this interface could be grown. Other faces, endings or oxygen contents can give very different values."], "caution": "Some of these results are doubtful; see the notes after them.", "substrate": {"formula": "Si3N4", "space_group": "P31c", "lattice_lengths_A": [7.744, 7.744, 5.614], "face": "(10-10)", "cells_in_the_ending": 1, "outer_planes_before_relaxing": "N₂, Si₂N at 0.5 Å, Si at 1.1 Å, Si at 1.7 Å (the cut goes through a plane of N₄, and leaves it partly filled, with N₂)", "on_the_relaxed_bare_face": "each element's outermost atom lies at a depth of 0.0 Å for N and 0.7 Å for Si", "hse06_gap_eV": 6.14, "r2scan_rvv10_gap_without_spin_orbit_coupling_eV": 5.31, "spin_orbit_coupling_included": false, "bare_ionisation_energy_eV": 8.43, "bare_electron_affinity_eV": 2.29}, "film": {"formula": "V6Si5", "space_group": "Ibam", "lattice_lengths_A": [7.438, 15.801, 4.793], "face": "(011)", "cells_in_the_ending": 1, "outer_planes_before_relaxing": "Si₂, V at 0.5 Å, V₂Si at 0.9 Å, V₂Si at 1.4 Å (the cut goes through a plane of Si₃, and leaves it partly filled, with Si₂)", "on_the_relaxed_bare_face": "each element's outermost atom lies at a depth of 0.0 Å for Si and 0.7 Å for V", "note": "The lattice lengths are the unstrained crystal's, and the bare levels the strained film's.", "bare_work_function_eV": 4.45}, "fit": "2 cells of V₆Si₅(011) on 3 of Si₃N₄(10-10), with [100] along [1-210], in 130.4 Å² and 384 atoms; the film is strained by +4.1% and +2.0% in the plane and −1.4% along its normal", "values": {"electron_barrier_eV": 3.77, "hole_barrier_eV": 2.38, "work_of_separation_J_per_m2": 2.55, "shortest_distance_across_A": 1.77, "interface_dipole_eV": -1.6}, "standard_errors": {"work_of_separation_J_per_m2": 0.1, "electron_barrier_eV": 0.11, "hole_barrier_eV": 0.11, "interface_dipole_eV": 0.54, "shortest_distance_across_A": 0.01}, "definitions": {"electron_barrier_eV": "The substrate's conduction edge less the Fermi level.", "hole_barrier_eV": "The Fermi level less the substrate's valence edge.", "work_of_separation_J_per_m2": "The energy to part the interface into two relaxed slabs, with the film still strained.", "shortest_distance_across_A": "The shortest distance between an atom of the substrate and one of the film.", "interface_dipole_eV": "How far joining raises the film's levels against the substrate's, from where a common vacuum level puts them.", "standard_errors": "Rough allowances for tied endings, a field in a slab, charge in r²SCAN's bands or a semimetal's gap on the k-mesh. They aren't statistical, and leave out the method's own error."}, "search": ["the learned potential PET-MAD, with D3's dispersion, relaxed 120 placings of 6 pairs of endings, and has a work of separation of 2.71 J/m² for this one", "Si₃N₄ ends, before relaxing and in one cell of its face, in N₂, Si₂N at 0.5 Å, Si at 1.1 Å, Si at 1.7 Å (the cut goes through a plane of N₄, and leaves it partly filled, with N₂)", "V₆Si₅ ends, before relaxing and in one cell of its face, in Si₂, V at 0.5 Å, V₂Si at 0.9 Å, V₂Si at 1.4 Å (the cut goes through a plane of Si₃, and leaves it partly filled, with Si₂)"], "other_endings": ["in the same DFT with Si₃N₄ ending in Si, SiN at 0.7 Å, N₄ at 1.2 Å, Si at 1.7 Å (the cut goes through a plane of Si₂, and leaves it partly filled, with Si) and V₆Si₅ ending in V₂Si, V at 0.4 Å, Si₂ at 0.8 Å, Si at 1.0 Å, which ranks 0.07 J/m² behind: electron barrier 3.98 eV, hole barrier 2.16 eV, dipole −0.53 eV and work of separation 2.36 J/m², with a bare ionisation energy of 6.66 eV for Si₃N₄, a bare work function of 3.97 eV for V₆Si₅ and Si–N nearest across (its joined cell's furthest atom, of V, moved 2.42 Å; less sure, for states deep in a bare slab's gap and a rearranged joined cell)", "in the same DFT with V₆Si₅ ending in Si, V at 0.3 Å, V₂Si at 0.7 Å, V₂Si at 1.3 Å (the cut goes through a plane of Si₂, and leaves it partly filled, with Si), which ranks 0.15 J/m² behind: electron barrier 3.73 eV, hole barrier 2.42 eV, dipole −1.49 eV and work of separation 2.40 J/m², with a bare work function of 4.53 eV for V₆Si₅ and Si–N nearest across (its joined cell's furthest atom, of V, moved 1.10 Å; less sure, for a rearranged bare slab)", "another pair of endings ties with the first, in this ranking or in the potential's alone, so its values could have come first"], "bonding": "shortest distance across 1.77 Å (Si–N, the film's atom first); contacts within 1.17 times their covalent radii and 0.7 Å of both atoms' shortest: Si–N 3.8 per nm² at 1.77–1.88 Å, V–N 10.0 per nm² at 1.88–2.39 Å, Si–Si 3.1 per nm² at 2.35–2.52 Å, V–Si 5.4 per nm² at 2.36–2.93 Å", "structure": {"cell_A": [[0.0, 7.744, 0.0], [-16.841, 0.0, 0.0], [0.0, 0.0, 48.0]], "symbols": "N N N Si Si Si Si N N N N N Si Si Si Si N N N N N Si Si Si Si N N N N N N Si Si Si Si N N N N N Si Si Si Si N N N N N Si Si Si Si N N N N N N Si Si Si Si N N N N N Si Si Si Si N N N N N Si Si Si Si N N N N N N Si Si Si Si N N N N N Si Si Si Si N N N N N Si Si Si Si N N N N N N Si Si Si Si N N N N N Si Si Si Si N N N N N Si Si Si Si N N N N N N Si Si Si Si N N N N N Si Si Si Si N N N N N Si Si Si Si N N N N N N Si Si Si Si N N N N N Si Si Si Si N N N N N Si Si Si Si N N N N N N Si Si Si Si N N N N N Si Si Si Si N N N N N Si Si Si Si N N N N N N Si Si Si Si N N N N N Si Si Si Si N N N N N Si Si Si Si N N N Si V V Si V V Si V V Si Si Si V V Si V V Si V V Si Si Si V V Si V V Si V V Si Si Si V V Si V V Si V V Si Si Si V V Si V V Si V V Si Si Si V V Si V V Si V V Si Si Si V V Si V V Si V V Si Si Si V V Si V V Si V V Si Si Si V V Si V V Si V V Si Si Si V V Si V V Si V V Si Si Si V V Si V V Si V V Si Si Si V V Si V V Si V V Si Si", "substrate_atoms": 252, "positions_from_the_learned_potential_A": [[-8.44, 3.97, 7.62], [-10.38, 6.24, 7.04], [-9.71, 1.29, 7.22], [-4.94, 0.01, 7.73], [-9.39, 5.33, 7.92], [-9.47, 2.57, 8.23], [-7.07, 3.57, 8.89], [-11.09, 2.8, 9.12], [-8.21, 2.41, 9.43], [-5.78, 0.0, 9.27], [-9.68, 5.55, 9.59], [-6.95, 5.07, 9.79], [-5.63, 6.18, 10.05], [-5.65, 1.43, 10.31], [-8.43, 5.23, 10.71], [-8.44, 2.24, 11.08], [-9.78, 1.18, 11.29], [-6.88, 1.65, 11.58], [-8.73, 3.85, 11.68], [-11.05, 6.54, 11.73], [-8.23, 6.52, 11.83], [-9.64, 7.45, 12.19], [-6.78, 6.43, 12.78], [-6.78, 1.63, 13.32], [-8.42, 4.09, 13.35], [-6.89, 4.9, 13.59], [-8.2, 2.45, 13.88], [-9.58, 7.74, 13.9], [-6.78, 7.74, 13.9], [-11.01, 2.45, 13.92], [-9.7, 4.9, 14.2], [-5.61, 4.09, 14.45], [-9.59, 1.63, 14.48], [-9.59, 6.43, 15.02], [-6.78, 7.43, 15.6], [-11.01, 6.5, 16.01], [-8.2, 6.54, 16.03], [-5.93, 3.87, 16.13], [-9.7, 1.69, 16.21], [-6.89, 1.16, 16.51], [-5.61, 2.3, 16.78], [-5.61, 5.22, 17.17], [-8.42, 1.35, 17.33], [-8.42, 6.17, 17.72], [-9.7, 5.03, 17.99], [-6.89, 5.56, 18.29], [-8.74, 7.74, 18.37], [-11.01, 2.66, 18.47], [-8.2, 2.63, 18.49], [-9.59, 3.56, 18.9], [-6.78, 2.56, 19.48], [-6.78, 5.5, 20.03], [-8.42, 0.22, 20.05], [-6.89, 1.03, 20.3], [-8.2, 6.32, 20.58], [-9.58, 3.87, 20.6], [-6.78, 3.87, 20.6], [-11.01, 6.32, 20.62], [-9.7, 1.03, 20.91], [-5.61, 0.22, 21.15], [-9.59, 5.5, 21.18], [-9.59, 2.56, 21.71], [-6.78, 3.57, 22.28], [-11.0, 2.64, 22.71], [-8.2, 2.66, 22.69], [-5.99, 7.74, 22.82], [-9.72, 5.6, 22.9], [-6.91, 5.04, 23.19], [-5.63, 6.17, 23.46], [-5.62, 1.37, 23.79], [-8.43, 5.29, 24.0], [-8.41, 2.32, 24.37], [-9.66, 1.17, 24.65], [-6.83, 1.82, 24.92], [-8.77, 3.91, 24.98], [-11.01, 6.57, 25.16], [-8.19, 6.56, 25.15], [-9.58, 7.48, 25.64], [-6.78, 6.51, 26.18], [-6.58, 1.82, 26.63], [-8.4, 4.11, 26.62], [-7.02, 5.07, 27.13], [-8.17, 2.49, 27.15], [-6.61, 0.17, 27.16], [-2.83, 3.97, 7.62], [-4.77, 6.24, 7.04], [-4.1, 1.29, 7.22], [-16.16, 0.01, 7.73], [-3.77, 5.33, 7.92], [-3.86, 2.57, 8.23], [-1.45, 3.57, 8.89], [-5.48, 2.8, 9.12], [-2.6, 2.41, 9.43], [-0.17, 0.0, 9.27], [-4.07, 5.55, 9.59], [-1.34, 5.07, 9.79], [-0.02, 6.18, 10.05], [-0.03, 1.43, 10.31], [-2.82, 5.23, 10.71], [-2.83, 2.24, 11.08], [-4.17, 1.18, 11.29], [-1.27, 1.65, 11.58], [-3.12, 3.85, 11.68], [-5.43, 6.54, 11.73], [-2.62, 6.52, 11.83], [-4.03, 7.45, 12.19], [-1.17, 6.43, 12.78], [-1.17, 1.63, 13.32], [-2.81, 4.09, 13.35], [-1.28, 4.9, 13.59], [-2.59, 2.45, 13.88], [-3.97, 7.74, 13.9], [-1.16, 7.74, 13.9], [-5.4, 2.45, 13.92], [-4.08, 4.9, 14.2], [-0.0, 4.09, 14.45], [-3.97, 1.63, 14.48], [-3.97, 6.43, 15.02], [-1.17, 7.43, 15.6], [-5.4, 6.5, 16.01], [-2.59, 6.54, 16.03], [-0.32, 3.87, 16.13], [-4.08, 1.69, 16.21], [-1.28, 1.16, 16.51], [-0.0, 2.3, 16.78], [-0.0, 5.22, 17.17], [-2.81, 1.35, 17.33], [-2.81, 6.17, 17.72], [-4.08, 5.03, 17.99], [-1.28, 5.56, 18.29], [-3.12, 7.74, 18.37], [-5.4, 2.66, 18.47], [-2.59, 2.63, 18.49], [-3.97, 3.56, 18.9], [-1.17, 2.56, 19.48], [-1.17, 5.5, 20.03], [-2.81, 0.22, 20.05], [-1.28, 1.03, 20.3], [-2.59, 6.32, 20.58], [-3.97, 3.87, 20.6], [-1.16, 3.87, 20.6], [-5.4, 6.32, 20.62], [-4.08, 1.03, 20.91], [-0.0, 0.22, 21.15], [-3.97, 5.5, 21.18], [-3.97, 2.56, 21.69], [-1.15, 3.54, 22.29], [-5.39, 2.64, 22.66], [-2.58, 2.65, 22.68], [-0.29, 7.73, 22.86], [-4.11, 5.55, 22.89], [-1.29, 4.99, 23.23], [-0.01, 6.14, 23.51], [-16.8, 1.35, 23.88], [-2.86, 5.16, 24.0], [-2.85, 2.28, 24.34], [-4.1, 1.11, 24.55], [-1.28, 1.75, 24.94], [-3.28, 3.81, 25.0], [-5.4, 6.47, 25.16], [-2.62, 6.48, 25.07], [-3.99, 7.42, 25.5], [-1.3, 6.32, 26.14], [-1.26, 1.74, 26.65], [-3.41, 3.87, 26.75], [-1.69, 4.85, 27.03], [-2.92, 2.18, 27.12], [-1.51, 7.73, 27.22], [-14.06, 3.97, 7.62], [-16.0, 6.24, 7.04], [-15.32, 1.29, 7.22], [-10.55, 0.01, 7.73], [-15.0, 5.33, 7.92], [-15.09, 2.57, 8.23], [-12.68, 3.57, 8.89], [-16.7, 2.8, 9.12], [-13.83, 2.41, 9.43], [-11.4, 0.0, 9.27], [-15.3, 5.55, 9.59], [-12.57, 5.07, 9.79], [-11.24, 6.18, 10.05], [-11.26, 1.43, 10.31], [-14.04, 5.23, 10.71], [-14.06, 2.24, 11.08], [-15.4, 1.18, 11.29], [-12.49, 1.65, 11.58], [-14.35, 3.85, 11.68], [-16.66, 6.54, 11.73], [-13.85, 6.52, 11.83], [-15.25, 7.45, 12.19], [-12.39, 6.43, 12.78], [-12.39, 1.63, 13.32], [-14.04, 4.09, 13.35], [-12.5, 4.9, 13.59], [-13.82, 2.45, 13.88], [-15.2, 7.74, 13.9], [-12.39, 7.74, 13.9], [-16.62, 2.45, 13.92], [-15.31, 4.9, 14.2], [-11.23, 4.09, 14.45], [-15.2, 1.63, 14.48], [-15.2, 6.43, 15.02], [-12.39, 7.43, 15.6], [-16.62, 6.5, 16.01], [-13.82, 6.54, 16.03], [-11.54, 3.87, 16.13], [-15.31, 1.69, 16.21], [-12.5, 1.16, 16.51], [-11.23, 2.3, 16.78], [-11.23, 5.22, 17.17], [-14.04, 1.35, 17.33], [-14.04, 6.17, 17.72], [-15.31, 5.03, 17.99], [-12.5, 5.56, 18.29], [-14.35, 7.74, 18.37], [-16.62, 2.66, 18.47], [-13.82, 2.63, 18.49], [-15.2, 3.56, 18.9], [-12.39, 2.56, 19.48], [-12.39, 5.5, 20.03], [-14.04, 0.22, 20.05], [-12.5, 1.03, 20.3], [-13.82, 6.32, 20.58], [-15.2, 3.87, 20.6], [-12.39, 3.87, 20.6], [-16.62, 6.32, 20.62], [-15.31, 1.03, 20.91], [-11.23, 0.22, 21.15], [-15.2, 5.5, 21.18], [-15.18, 2.56, 21.74], [-12.4, 3.56, 22.32], [-16.6, 2.62, 22.72], [-13.82, 2.67, 22.82], [-11.58, 0.02, 22.84], [-15.32, 5.51, 22.95], [-12.52, 5.03, 23.26], [-11.25, 6.19, 23.48], [-11.2, 1.37, 23.86], [-14.05, 5.17, 24.12], [-13.96, 2.28, 24.54], [-15.3, 1.15, 24.8], [-12.38, 1.73, 25.08], [-14.24, 3.84, 25.26], [-16.67, 6.49, 25.22], [-13.85, 6.5, 25.22], [-15.25, 7.39, 25.72], [-12.4, 6.52, 26.16], [-11.92, 1.72, 26.82], [-13.93, 4.04, 27.02], [-12.34, 5.06, 27.11], [-13.28, 2.51, 27.57], [-12.43, 0.04, 27.31], [-1.89, 6.82, 40.96], [-0.76, 1.28, 40.27], [-16.61, 6.26, 40.07], [-16.44, 3.6, 40.46], [-12.13, 4.42, 40.37], [-1.77, 4.43, 39.92], [-14.47, 5.09, 40.01], [-14.48, 2.51, 39.59], [-13.26, 7.33, 39.21], [-12.12, 2.06, 39.33], [-15.67, 0.48, 39.04], [-2.64, 2.11, 38.85], [-1.42, 7.43, 38.45], [-0.31, 2.44, 38.12], [-0.34, 5.04, 38.04], [-12.89, 4.34, 38.22], [-2.65, 4.34, 37.67], [-15.19, 3.69, 37.54], [-15.15, 6.26, 37.6], [-13.95, 1.35, 37.27], [-12.84, 6.61, 36.85], [-16.47, 0.48, 36.73], [-11.75, 2.77, 36.58], [-2.21, 1.37, 36.21], [-1.04, 6.27, 35.86], [-1.02, 3.68, 35.88], [-13.58, 4.35, 35.86], [-11.74, 0.49, 35.35], [-15.9, 5.07, 35.35], [-15.88, 2.46, 35.33], [-14.67, 7.38, 34.99], [-13.58, 2.08, 34.66], [-0.39, 0.5, 34.49], [-12.47, 5.95, 34.32], [-11.36, 3.47, 34.0], [-1.74, 2.46, 33.65], [-1.72, 5.06, 33.64], [-14.29, 4.38, 33.63], [-12.47, 0.48, 33.1], [-16.59, 3.68, 33.09], [-16.57, 6.27, 33.1], [-15.4, 1.36, 32.76], [-14.28, 6.64, 32.4], [-1.11, 0.47, 32.28], [-13.17, 2.75, 32.09], [-12.14, 5.26, 31.75], [-2.44, 6.26, 31.43], [-2.43, 3.68, 31.41], [-14.98, 4.34, 31.32], [-13.21, 0.51, 30.79], [-0.44, 5.02, 30.84], [-0.48, 2.43, 30.9], [-16.12, 7.36, 30.61], [-15.06, 2.08, 30.2], [-1.91, 0.51, 30.07], [-13.92, 6.02, 29.82], [-12.8, 3.09, 29.55], [-11.66, 6.4, 29.0], [-11.36, 1.03, 29.4], [-15.64, 4.39, 29.01], [-13.92, 0.74, 28.45], [-1.02, 3.8, 28.38], [-1.14, 6.35, 28.77], [-0.06, 1.16, 28.6], [-15.61, 6.7, 28.1], [-3.31, 0.42, 27.62], [-10.31, 2.95, 40.96], [-9.18, 5.16, 40.27], [-8.19, 2.38, 40.07], [-8.02, 7.47, 40.46], [-3.71, 0.55, 40.37], [-10.19, 0.56, 39.92], [-6.05, 1.22, 40.01], [-6.06, 6.38, 39.59], [-4.83, 3.46, 39.21], [-3.7, 5.94, 39.33], [-7.25, 4.36, 39.04], [-11.06, 5.98, 38.85], [-9.84, 3.56, 38.45], [-8.74, 6.31, 38.12], [-8.76, 1.16, 38.04], [-4.47, 0.47, 38.22], [-11.07, 0.47, 37.67], [-6.77, 7.56, 37.54], [-6.73, 2.39, 37.6], [-5.53, 5.23, 37.27], [-4.42, 2.73, 36.85], [-8.05, 4.35, 36.73], [-3.33, 6.65, 36.58], [-10.63, 5.25, 36.21], [-9.46, 2.4, 35.86], [-9.44, 7.55, 35.88], [-5.16, 0.48, 35.86], [-3.32, 4.36, 35.35], [-7.48, 1.2, 35.35], [-7.46, 6.34, 35.33], [-6.25, 3.51, 34.99], [-5.16, 5.96, 34.66], [-8.81, 4.37, 34.49], [-4.05, 2.08, 34.32], [-2.94, 7.35, 34.0], [-10.16, 6.33, 33.65], [-10.14, 1.18, 33.64], [-5.87, 0.51, 33.63], [-4.05, 4.35, 33.1], [-8.17, 7.56, 33.09], [-8.19, 2.41, 33.05], [-6.95, 5.26, 32.8], [-5.88, 2.76, 32.39], [-9.67, 4.38, 32.3], [-4.77, 6.6, 32.11], [-3.64, 1.36, 31.82], [-10.84, 2.38, 31.43], [-10.86, 7.53, 31.43], [-6.58, 0.44, 31.3], [-4.76, 4.28, 30.78], [-8.84, 1.21, 30.67], [-8.88, 6.3, 30.93], [-7.92, 3.76, 30.71], [-6.51, 5.87, 30.24], [-10.47, 4.38, 30.02], [-5.24, 1.91, 29.79], [-4.24, 7.24, 29.73], [-2.98, 2.5, 29.23], [-3.18, 5.0, 29.16], [-7.34, 0.05, 28.91], [-5.54, 4.14, 28.35], [-9.66, 7.58, 28.04], [-9.77, 2.46, 28.5], [-8.6, 5.38, 28.69], [-7.35, 2.52, 28.81], [-10.78, 4.43, 27.66]], "relaxed_positions_A": [[-8.44, 3.97, 7.62], [-10.38, 6.24, 7.04], [-9.71, 1.29, 7.22], [-4.94, 0.01, 7.73], [-9.39, 5.33, 7.92], [-9.47, 2.57, 8.23], [-7.07, 3.57, 8.89], [-11.09, 2.8, 9.12], [-8.21, 2.41, 9.43], [-5.78, 0.0, 9.27], [-9.68, 5.55, 9.59], [-6.95, 5.07, 9.79], [-5.63, 6.18, 10.05], [-5.65, 1.43, 10.31], [-8.43, 5.23, 10.71], [-8.44, 2.24, 11.08], [-9.78, 1.18, 11.29], [-6.88, 1.65, 11.58], [-8.73, 3.85, 11.68], [-11.05, 6.54, 11.73], [-8.23, 6.52, 11.83], [-9.64, 7.45, 12.19], [-6.78, 6.43, 12.78], [-6.78, 1.63, 13.32], [-8.42, 4.09, 13.35], [-6.89, 4.9, 13.59], [-8.2, 2.45, 13.88], [-9.58, 7.74, 13.9], [-6.78, 7.74, 13.9], [-11.01, 2.45, 13.92], [-9.7, 4.9, 14.2], [-5.61, 4.09, 14.45], [-9.59, 1.63, 14.48], [-9.59, 6.43, 15.02], [-6.78, 7.43, 15.6], [-11.01, 6.5, 16.01], [-8.2, 6.54, 16.03], [-5.93, 3.87, 16.13], [-9.7, 1.69, 16.21], [-6.89, 1.16, 16.51], [-5.61, 2.3, 16.78], [-5.61, 5.22, 17.17], [-8.42, 1.35, 17.33], [-8.42, 6.17, 17.72], [-9.7, 5.03, 17.99], [-6.89, 5.56, 18.29], [-8.74, 7.74, 18.37], [-11.01, 2.66, 18.47], [-8.2, 2.63, 18.49], [-9.59, 3.56, 18.9], [-6.78, 2.56, 19.48], [-6.78, 5.5, 20.03], [-8.42, 0.22, 20.05], [-6.89, 1.03, 20.3], [-8.2, 6.32, 20.58], [-9.58, 3.87, 20.6], [-6.78, 3.87, 20.6], [-11.01, 6.32, 20.62], [-9.7, 1.03, 20.91], [-5.61, 0.22, 21.15], [-9.59, 5.5, 21.18], [-9.59, 2.56, 21.71], [-6.79, 3.57, 22.29], [-11.0, 2.64, 22.71], [-8.2, 2.66, 22.7], [-5.97, 7.74, 22.83], [-9.71, 5.59, 22.91], [-6.91, 5.04, 23.2], [-5.63, 6.17, 23.48], [-5.62, 1.37, 23.8], [-8.42, 5.3, 24.01], [-8.41, 2.32, 24.38], [-9.67, 1.18, 24.67], [-6.84, 1.82, 24.92], [-8.76, 3.92, 25.0], [-11.01, 6.57, 25.18], [-8.19, 6.57, 25.17], [-9.58, 7.48, 25.66], [-6.78, 6.52, 26.21], [-6.53, 1.86, 26.64], [-8.4, 4.12, 26.64], [-7.02, 5.07, 27.15], [-8.14, 2.5, 27.19], [-6.6, 0.19, 27.18], [-2.83, 3.97, 7.62], [-4.77, 6.24, 7.04], [-4.1, 1.29, 7.22], [-16.16, 0.01, 7.73], [-3.77, 5.33, 7.92], [-3.86, 2.57, 8.23], [-1.45, 3.57, 8.89], [-5.48, 2.8, 9.12], [-2.6, 2.41, 9.43], [-0.17, 0.0, 9.27], [-4.07, 5.55, 9.59], [-1.34, 5.07, 9.79], [-0.02, 6.18, 10.05], [-0.03, 1.43, 10.31], [-2.82, 5.23, 10.71], [-2.83, 2.24, 11.08], [-4.17, 1.18, 11.29], [-1.27, 1.65, 11.58], [-3.12, 3.85, 11.68], [-5.43, 6.54, 11.73], [-2.62, 6.52, 11.83], [-4.03, 7.45, 12.19], [-1.17, 6.43, 12.78], [-1.17, 1.63, 13.32], [-2.81, 4.09, 13.35], [-1.28, 4.9, 13.59], [-2.59, 2.45, 13.88], [-3.97, 7.74, 13.9], [-1.16, 7.74, 13.9], [-5.4, 2.45, 13.92], [-4.08, 4.9, 14.2], [-0.0, 4.09, 14.45], [-3.97, 1.63, 14.48], [-3.97, 6.43, 15.02], [-1.17, 7.43, 15.6], [-5.4, 6.5, 16.01], [-2.59, 6.54, 16.03], [-0.32, 3.87, 16.13], [-4.08, 1.69, 16.21], [-1.28, 1.16, 16.51], [-0.0, 2.3, 16.78], [-0.0, 5.22, 17.17], [-2.81, 1.35, 17.33], [-2.81, 6.17, 17.72], [-4.08, 5.03, 17.99], [-1.28, 5.56, 18.29], [-3.12, 7.74, 18.37], [-5.4, 2.66, 18.47], [-2.59, 2.63, 18.49], [-3.97, 3.56, 18.9], [-1.17, 2.56, 19.48], [-1.17, 5.5, 20.03], [-2.81, 0.22, 20.05], [-1.28, 1.03, 20.3], [-2.59, 6.32, 20.58], [-3.97, 3.87, 20.6], [-1.16, 3.87, 20.6], [-5.4, 6.32, 20.62], [-4.08, 1.03, 20.91], [-0.0, 0.22, 21.15], [-3.97, 5.5, 21.18], [-3.97, 2.56, 21.7], [-1.15, 3.54, 22.3], [-5.4, 2.64, 22.66], [-2.58, 2.66, 22.69], [-0.27, 7.73, 22.86], [-4.11, 5.54, 22.89], [-1.29, 4.99, 23.24], [-0.01, 6.14, 23.52], [-16.8, 1.35, 23.88], [-2.85, 5.16, 24.01], [-2.84, 2.28, 24.35], [-4.09, 1.12, 24.56], [-1.28, 1.74, 24.93], [-3.27, 3.81, 25.02], [-5.4, 6.49, 25.18], [-2.62, 6.48, 25.07], [-3.98, 7.43, 25.53], [-1.3, 6.31, 26.15], [-1.2, 1.71, 26.63], [-3.38, 3.86, 26.77], [-1.7, 4.85, 27.05], [-2.85, 2.17, 27.13], [-1.52, 7.72, 27.24], [-14.06, 3.97, 7.62], [-16.0, 6.24, 7.04], [-15.32, 1.29, 7.22], [-10.55, 0.01, 7.73], [-15.0, 5.33, 7.92], [-15.09, 2.57, 8.23], [-12.68, 3.57, 8.89], [-16.7, 2.8, 9.12], [-13.83, 2.41, 9.43], [-11.4, 0.0, 9.27], [-15.3, 5.55, 9.59], [-12.57, 5.07, 9.79], [-11.24, 6.18, 10.05], [-11.26, 1.43, 10.31], [-14.04, 5.23, 10.71], [-14.06, 2.24, 11.08], [-15.4, 1.18, 11.29], [-12.49, 1.65, 11.58], [-14.35, 3.85, 11.68], [-16.66, 6.54, 11.73], [-13.85, 6.52, 11.83], [-15.25, 7.45, 12.19], [-12.39, 6.43, 12.78], [-12.39, 1.63, 13.32], [-14.04, 4.09, 13.35], [-12.5, 4.9, 13.59], [-13.82, 2.45, 13.88], [-15.2, 7.74, 13.9], [-12.39, 7.74, 13.9], [-16.62, 2.45, 13.92], [-15.31, 4.9, 14.2], [-11.23, 4.09, 14.45], [-15.2, 1.63, 14.48], [-15.2, 6.43, 15.02], [-12.39, 7.43, 15.6], [-16.62, 6.5, 16.01], [-13.82, 6.54, 16.03], [-11.54, 3.87, 16.13], [-15.31, 1.69, 16.21], [-12.5, 1.16, 16.51], [-11.23, 2.3, 16.78], [-11.23, 5.22, 17.17], [-14.04, 1.35, 17.33], [-14.04, 6.17, 17.72], [-15.31, 5.03, 17.99], [-12.5, 5.56, 18.29], [-14.35, 7.74, 18.37], [-16.62, 2.66, 18.47], [-13.82, 2.63, 18.49], [-15.2, 3.56, 18.9], [-12.39, 2.56, 19.48], [-12.39, 5.5, 20.03], [-14.04, 0.22, 20.05], [-12.5, 1.03, 20.3], [-13.82, 6.32, 20.58], [-15.2, 3.87, 20.6], [-12.39, 3.87, 20.6], [-16.62, 6.32, 20.62], [-15.31, 1.03, 20.91], [-11.23, 0.22, 21.15], [-15.2, 5.5, 21.18], [-15.18, 2.56, 21.75], [-12.4, 3.57, 22.32], [-16.6, 2.62, 22.72], [-13.82, 2.68, 22.82], [-11.56, 0.02, 22.84], [-15.31, 5.51, 22.96], [-12.52, 5.03, 23.26], [-11.24, 6.2, 23.5], [-11.2, 1.37, 23.87], [-14.04, 5.18, 24.13], [-13.97, 2.3, 24.55], [-15.3, 1.16, 24.8], [-12.39, 1.74, 25.08], [-14.25, 3.86, 25.27], [-16.68, 6.49, 25.24], [-13.84, 6.52, 25.23], [-15.25, 7.4, 25.73], [-12.4, 6.53, 26.18], [-11.93, 1.75, 26.82], [-13.97, 4.03, 27.06], [-12.38, 5.07, 27.15], [-13.31, 2.5, 27.57], [-12.39, 0.05, 27.33], [-1.9, 6.8, 41.03], [-0.76, 1.26, 40.34], [-16.61, 6.24, 40.13], [-16.45, 3.58, 40.53], [-12.13, 4.4, 40.43], [-1.78, 4.41, 39.98], [-14.48, 5.07, 40.07], [-14.48, 2.49, 39.66], [-13.26, 7.31, 39.28], [-12.12, 2.04, 39.4], [-15.68, 0.46, 39.1], [-2.64, 2.09, 38.92], [-1.43, 7.41, 38.51], [-0.32, 2.42, 38.19], [-0.35, 5.01, 38.1], [-12.89, 4.32, 38.29], [-2.66, 4.32, 37.74], [-15.2, 3.67, 37.6], [-15.16, 6.24, 37.67], [-13.96, 1.33, 37.33], [-12.85, 6.59, 36.92], [-16.48, 0.46, 36.8], [-11.76, 2.75, 36.65], [-2.22, 1.35, 36.27], [-1.05, 6.25, 35.93], [-1.03, 3.66, 35.95], [-13.59, 4.33, 35.93], [-11.75, 0.47, 35.42], [-15.9, 5.05, 35.41], [-15.88, 2.44, 35.4], [-14.68, 7.36, 35.05], [-13.58, 2.06, 34.72], [-0.39, 0.48, 34.56], [-12.48, 5.93, 34.39], [-11.36, 3.45, 34.06], [-1.74, 2.44, 33.72], [-1.73, 5.03, 33.7], [-14.3, 4.36, 33.7], [-12.49, 0.47, 33.16], [-16.6, 3.69, 33.14], [-16.6, 6.25, 33.16], [-15.4, 1.39, 32.81], [-14.32, 6.66, 32.45], [-1.11, 0.46, 32.33], [-13.17, 2.76, 32.14], [-12.18, 5.28, 31.78], [-2.47, 6.25, 31.48], [-2.45, 3.7, 31.45], [-14.98, 4.35, 31.36], [-13.22, 0.52, 30.84], [-0.46, 4.99, 30.86], [-0.52, 2.41, 30.93], [-16.14, 7.35, 30.59], [-15.09, 2.05, 30.22], [-1.93, 0.5, 30.13], [-13.93, 6.04, 29.86], [-12.8, 3.03, 29.59], [-11.66, 6.38, 29.01], [-11.36, 1.0, 29.4], [-15.66, 4.39, 29.05], [-13.9, 0.71, 28.49], [-1.04, 3.83, 28.43], [-1.16, 6.37, 28.8], [-0.09, 1.15, 28.64], [-15.6, 6.7, 28.12], [-3.3, 0.44, 27.64], [-10.32, 2.93, 41.03], [-9.18, 5.13, 40.34], [-8.19, 2.36, 40.13], [-8.03, 7.45, 40.53], [-3.71, 0.53, 40.43], [-10.2, 0.53, 39.98], [-6.06, 1.2, 40.07], [-6.06, 6.36, 39.66], [-4.84, 3.44, 39.28], [-3.7, 5.92, 39.4], [-7.26, 4.34, 39.1], [-11.06, 5.96, 38.92], [-9.85, 3.54, 38.51], [-8.74, 6.29, 38.19], [-8.77, 1.14, 38.1], [-4.47, 0.45, 38.29], [-11.08, 0.45, 37.74], [-6.78, 7.54, 37.6], [-6.74, 2.37, 37.67], [-5.54, 5.21, 37.33], [-4.43, 2.71, 36.92], [-8.06, 4.33, 36.8], [-3.34, 6.63, 36.65], [-10.64, 5.23, 36.27], [-9.47, 2.38, 35.93], [-9.45, 7.53, 35.95], [-5.17, 0.46, 35.93], [-3.32, 4.34, 35.42], [-7.48, 1.18, 35.41], [-7.46, 6.32, 35.4], [-6.26, 3.49, 35.05], [-5.16, 5.94, 34.72], [-8.81, 4.35, 34.56], [-4.06, 2.06, 34.39], [-2.94, 7.33, 34.06], [-10.16, 6.31, 33.72], [-10.15, 1.16, 33.7], [-5.88, 0.49, 33.7], [-4.06, 4.34, 33.15], [-8.18, 7.55, 33.14], [-8.21, 2.4, 33.09], [-6.98, 5.24, 32.84], [-5.89, 2.76, 32.45], [-9.73, 4.37, 32.36], [-4.79, 6.6, 32.14], [-3.64, 1.4, 31.85], [-10.85, 2.35, 31.47], [-10.89, 7.53, 31.48], [-6.59, 0.44, 31.35], [-4.78, 4.22, 30.8], [-8.84, 1.19, 30.7], [-8.92, 6.27, 30.96], [-8.05, 3.74, 30.73], [-6.53, 5.83, 30.28], [-10.54, 4.36, 30.03], [-5.22, 1.84, 29.77], [-4.21, 7.22, 29.75], [-2.96, 2.49, 29.27], [-3.24, 4.98, 29.16], [-7.27, -0.01, 28.92], [-5.57, 4.07, 28.39], [-9.62, 7.57, 28.06], [-9.8, 2.45, 28.5], [-8.63, 5.35, 28.73], [-7.37, 2.45, 28.88], [-10.83, 4.4, 27.66]], "largest_force_eV_per_A": 0.079}, "notes_on_the_results": {"warnings": ["Si₃N₄'s bare levels, and so the dipole, are those of its partly filled plane, and may be far from a real surface's. So may the line-up, where the crystals hardly bond.", "Alone, the slab of Si₃N₄ has rearranged, moving an atom of N by 1.2 Å. Its bare levels are that slab's, and the work is measured against it."]}, "run_times": ["structure search with the learned potential PET-MAD and D3 (384 atoms): 3,471 s on 16 vCPUs (AMD EPYC).", "r²SCAN+rVV10 potentials and edges of a bulk crystal in our DFT code (28 atoms): 8 s on 16 vCPUs (AMD EPYC).", "HSE06 band edges of a bulk crystal in our DFT code (28 atoms): 12 s on 16 vCPUs (AMD EPYC).", "r²SCAN+rVV10 relaxation of a slab in our DFT code, 8 runs (132 to 384 atoms): 183 to 2,635 s each on 16 vCPUs (AMD EPYC).", "r²SCAN+rVV10 single point of a slab in our DFT code, 3 runs (384 atoms): 309 to 475 s each on 60 vCPUs (AMD EPYC, Intel Xeon).", "r²SCAN+rVV10 single point of a slab in our DFT code, 5 runs (132 to 252 atoms): 94 to 197 s each on 16 vCPUs (AMD EPYC)."]}